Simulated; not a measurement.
{"formula": "K3LuGe2O7", "space_group": "P6_3/mmc", "property": "orbital make-up of the electronic states", "method": {"name": "r²SCAN, with Löwdin's projections of the states", "program": "our DFT code", "known_error": "In our tests on 61 crystals, our DFT code and VASP agreed within 0.05 eV on a centre and 1 point on a share nine times in ten, but another choice of orbitals often changes a share by 10 to 60% of itself, and typically moves a centre by 0.1 eV, or by 0.3 for an early metal's d and 0.7 for a metal's p."}, "notes": ["Our DFT code projects the states on free atoms' orbitals, made orthogonal by Löwdin's method, and our own script averages over energy, so counts and shares are approximate.", "A shell's centre is the mean energy of the middle 80% of its filled states, over all its element's atoms, and its marks are the means around their 10% and 90% points. Its count includes its share of the bonds, so a formally empty shell has one too.", "What a shell has below the lowest energy that is counted, as in the 2s bands of N, O and F, is left out, so its count can be short.", "Energies are from the valence-band top, and states are counted down to −12 eV, or −17 for K 3p and Ge 4s. A shell may have gaps between its marks, so its centre is a mean and needn't be a level. Weight in a distant band can pull a mark far out, and the centre too.", "The shares of the highest filled and the lowest empty state are means over any states that are degenerate with them. Those within 0.3 eV can differ, since a flatter band nearby can outweigh that state.", "The d shell of Lu is wide enough to take in part of the neighbours' states, so its weight in the filled states can be too high.", "r²SCAN puts Lu's filled 4f levels too high, so their centre is too shallow, and their share of the highest filled states can be too high.", "These states are calculated without spin–orbit coupling, which would split Lu 4f.", "The remaining notes are on the crystal's structure and ground state.", "The gap in r²SCAN is typically 20 to 30% too narrow, by our tests."], "caution": "Some of these results are doubtful; see the notes after them.", "values": {"filled_shells": {"K 3p": {"electrons_per_atom": 6.0, "centre_eV": -11.99, "lower_mark_eV": -12.2, "upper_mark_eV": -11.8}, "Lu 5d": {"electrons_per_atom": 1.3, "centre_eV": -2.34, "lower_mark_eV": -4.7, "upper_mark_eV": -1.1}, "Lu 4f": {"electrons_per_atom": 14.0, "centre_eV": -1.2, "lower_mark_eV": -1.6, "upper_mark_eV": -0.6}, "Ge 4s": {"electrons_per_atom": 0.5, "centre_eV": -6.73, "lower_mark_eV": -7.8, "upper_mark_eV": -5.1}, "Ge 4p": {"electrons_per_atom": 1.0, "centre_eV": -3.55, "lower_mark_eV": -5.2, "upper_mark_eV": -1.6}, "O 2p": {"electrons_per_atom": 5.1, "centre_eV": -1.75, "lower_mark_eV": -4.6, "upper_mark_eV": -0.3}}, "shares_within_0.3_eV_of_the_valence_band_top_percent": {"O 2p": 89, "Lu 4f": 9, "the rest": 2}, "shares_within_0.3_eV_of_the_conduction_band_bottom_percent": {"O 2p": 6, "Ge 4s": 2, "Ge 4p": 2, "the rest": 90}, "shares_of_the_highest_filled_state_percent": {"O 2p": 99, "the rest": 1}, "shares_of_the_lowest_empty_state_percent": {"O 2p": 3, "Ge 4s": 3, "Ge 4p": 2, "the rest": 92}}, "structure": {"cell": {"a": 5.875, "c": 14.593}, "sites": [["K", "2b", 0, 0, 0.25], ["K", "4f", "1/3", "2/3", 0.5857], ["Lu", "2a", 0, 0, 0], ["Ge", "4f", "1/3", "2/3", 0.1289], ["O", "2c", "1/3", "2/3", 0.25], ["O", "12k", 0.1709, 0.3418, 0.0923]], "relaxed_in": "r²SCAN", "starting_structure": "a guess, made by putting other elements into another crystal's structure, and relaxing or resizing it with learned potentials"}, "ground_state": {"method": "r²SCAN", "program": "our DFT code", "energy_above_hull_meV_per_atom": 0, "magnetic_order": "none"}, "notes_on_the_results": {"notes": ["The highest energy at which K 3p holds most of the states is −11.67 eV, and the next band begins 3.65 eV above that.", "The rest of the states lies in shells that aren't named, such as most elements' outer s, or in no orbital, as between the atoms. At the conduction-band bottom it is so large that the named shells are a poor description. Most metals' empty p shells aren't projected on, so their neighbours' counts and shares take in part of that weight."]}, "run_times": {"this_property": ["Our DFT code, r²SCAN single point with density of states (26 atoms, 75 k-points, 484-point k-mesh for the density of states): 30 s on 16 vCPUs (Intel Xeon)."]}}